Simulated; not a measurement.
{"material": "amorphous Si₁₁Ga₅Te₈₄", "family": "chalcogenide glasses", "design": {"Ge": 0, "As": 0, "Sb": 0, "Si": 11, "Ga": 5, "chalcogens": {"Te": 100}}, "nominal_atomic_percent": {"Si": 11, "Ga": 5, "Te": 84.0}, "method": "One small cell of this glass, which a learned potential quenched from the melt. r²SCAN-D3 in the DFT code relaxed the atoms without spin, in a cell whose volume the potential had set, and HSE06 was run on the result. A gap lies between a cell's highest filled and lowest empty levels at Γ. The gap without tail states leaves about four orbitals per hundred atoms out of each band. The formation energy is from the elements' crystals, with no correction. The quench is many orders of magnitude faster than any real melt's, and the glass has no hydrogen or pores, so a deposited film may be denser or lighter. This composition may crystallise or unmix when it is really melted. In tests r²SCAN-D3 lowered the potential's resting cells by 20 to 75 meV/atom, so the potential's structures are approximate.", "check_against_measurements": "None of these values has been checked against measurements.", "atoms_in_the_cell": {"Ga": 4, "Si": 9, "Te": 68}, "shows_crystalline_order": false, "formation_energy_ev_per_atom": 0.041, "r2scan_gap_ev": 0.145, "r2scan_gap_without_tail_states_ev": 0.852, "hse06_gap_ev": 0.239, "hse06_gap_without_tail_states_ev": 1.143, "relaxation": {"converged": true, "steps": 23, "energy_change_ev": -3.296, "largest_force_left_ev_per_angstrom": 0.046}, "structure_from_the_learned_potential": {"cubic_cell_side_angstrom": 14.29, "positions_angstrom": {"Ga": [[7.487, 13.505, 1.232], [11.019, 12.167, 12.629], [1.692, 8.336, 6.884], [6.722, 10.512, 7.604]], "Si": [[6.35, 12.806, 4.636], [10.2, 1.694, 14.169], [11.791, 5.644, 14.014], [11.031, 5.019, 5.597], [4.062, 7.919, 6.56], [9.633, 10.262, 9.616], [4.14, 5.538, 3.679], [9.725, 8.787, 7.778], [4.939, 0.214, 3.934]], "Te": [[4.645, 9.096, 4.382], [2.682, 7.559, 3.129], [11.784, 6.427, 3.61], [7.877, 2.513, 10.137], [1.275, 11.166, 9.744], [11.246, 3.093, 8.871], [4.354, 13.986, 9.978], [5.144, 9.3, 14.156], [6.019, 6.953, 13.058], [11.137, 2.598, 4.841], [4.885, 1.886, 5.82], [6.908, 11.365, 2.673], [2.42, 9.366, 13.656], [0.852, 2.78, 6.477], [0.469, 6.495, 5.449], [1.195, 0.048, 6.841], [7.956, 3.984, 3.731], [6.873, 12.991, 13.024], [13.55, 0.011, 0.818], [10.545, 0.435, 12.004], [7.995, 2.944, 14.085], [5.334, 8.525, 8.636], [11.576, 0.369, 8.07], [11.801, 11.591, 6.905], [8.305, 9.455, 5.821], [4.987, 0.725, 12.47], [12.921, 8.871, 12.768], [9.993, 14.254, 1.707], [3.477, 2.875, 9.27], [11.851, 11.882, 4.149], [1.526, 3.301, 13.222], [3.803, 6.323, 11.238], [11.874, 11.148, 10.297], [3.019, 12.454, 1.148], [2.589, 13.633, 3.619], [5.899, 4.26, 9.325], [13.406, 7.346, 0.803], [9.669, 7.9, 2.65], [13.156, 3.267, 10.884], [13.128, 11.662, 14.107], [14.064, 0.081, 9.244], [12.507, 5.954, 11.583], [13.785, 2.594, 4.067], [12.083, 8.685, 6.968], [1.788, 0.352, 13.971], [1.13, 10.74, 5.96], [4.877, 12.002, 6.526], [2.859, 3.513, 2.886], [8.81, 8.696, 11.412], [6.351, 5.813, 2.452], [7.972, 12.091, 9.289], [8.893, 4.511, 11.97], [8.944, 6.664, 8.917], [3.768, 11.416, 10.897], [8.562, 13.82, 5.302], [12.133, 3.26, 0.578], [3.88, 3.809, 0.315], [5.929, 1.245, 1.898], [1.056, 8.388, 9.427], [7.241, 1.145, 7.126], [8.619, 5.315, 6.252], [8.996, 10.619, 13.497], [1.884, 6.623, 13.22], [14.082, 10.311, 3.603], [4.556, 5.464, 6.173], [12.78, 5.591, 7.391], [1.885, 5.219, 9.277], [9.44, 6.501, 0.188]]}}, "structure_relaxed_by_dft": {"cubic_cell_side_angstrom": 14.29, "positions_angstrom": {"Ga": [[7.537, 13.385, 1.146], [11.142, 12.142, 12.693], [1.648, 8.298, 7.109], [6.85, 10.444, 7.69]], "Si": [[6.632, 12.812, 4.523], [10.115, 1.501, 13.958], [11.665, 5.603, 13.779], [10.893, 5.222, 5.146], [4.017, 8.065, 6.769], [9.602, 10.16, 9.786], [4.119, 5.55, 3.677], [9.734, 8.586, 8.022], [5.139, 0.128, 3.772]], "Te": [[4.326, 9.521, 4.703], [2.486, 7.454, 3.325], [11.939, 6.969, 3.64], [8.115, 2.448, 10.118], [1.357, 10.991, 9.894], [11.102, 3.306, 8.455], [4.331, 13.369, 10.019], [3.954, 9.915, 1.058], [5.918, 8.264, 0.093], [11.135, 2.857, 4.267], [4.843, 1.763, 5.652], [7.191, 11.26, 2.665], [1.62, 9.405, 13.669], [1.108, 2.901, 5.81], [0.747, 6.452, 5.445], [1.164, 0.106, 6.306], [7.582, 3.777, 3.688], [6.957, 12.456, 13.013], [13.649, 14.247, 1.121], [10.453, 0.213, 11.814], [7.966, 2.846, 14.016], [5.202, 8.792, 8.836], [11.73, 0.619, 7.717], [11.571, 11.426, 6.771], [8.375, 9.179, 5.998], [5.577, 0.522, 11.94], [12.837, 8.845, 12.75], [10.027, 14.17, 1.557], [3.738, 2.926, 10.354], [11.606, 11.334, 4.049], [1.46, 3.188, 13.314], [4.46, 6.867, 12.033], [11.905, 10.996, 10.412], [3.316, 12.751, 0.559], [2.913, 13.285, 3.245], [5.987, 3.665, 8.869], [13.37, 7.097, 0.636], [9.916, 8.197, 2.247], [12.288, 3.166, 11.027], [13.106, 11.716, 0.1], [14.22, 0.247, 8.744], [12.407, 6.013, 11.385], [13.789, 3.09, 3.548], [12.134, 8.657, 7.288], [1.248, 0.402, 13.43], [1.0, 10.835, 6.316], [5.12, 11.87, 6.336], [2.99, 3.362, 2.915], [8.599, 8.603, 11.523], [6.215, 5.837, 2.263], [8.045, 12.064, 9.36], [8.524, 4.527, 11.88], [8.898, 6.503, 9.127], [3.473, 11.177, 11.687], [8.72, 13.957, 5.258], [12.166, 3.11, 14.258], [3.853, 3.774, 0.243], [6.037, 1.172, 1.71], [1.019, 8.24, 9.679], [7.25, 1.268, 7.028], [8.423, 5.531, 5.692], [9.151, 10.568, 13.564], [2.295, 6.67, 13.728], [0.054, 10.567, 3.766], [4.712, 5.641, 6.133], [12.515, 5.467, 7.111], [2.851, 5.539, 9.986], [9.375, 6.108, 0.502]]}}, "run_times": ["a learned potential's quench at 0.5 K/ps in LAMMPS, 4 melts to a run, 4 runs (400 atoms): 5,116 to 5,162 s each on 4 vCPUs (AMD EPYC).", "a learned potential's quench of 6 small cells in LAMMPS (81 atoms): 170 s on 4 vCPUs (AMD EPYC).", "r²SCAN-D3 relaxation, 6 runs (81 atoms): 327 to 973 s each on 16 vCPUs (AMD EPYC, Intel Xeon).", "r²SCAN-D3 single point, 6 runs (81 atoms): 10 to 16 s each on 16 vCPUs (AMD EPYC).", "HSE06 single point, 6 runs (81 atoms): 29 to 43 s each on 16 vCPUs (AMD EPYC)."]}